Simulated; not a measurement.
{"formula": "Zr6BSb2", "space_group": "P-62m", "property": "Bader charges", "method": {"name": "r²SCAN, with Bader's analysis of the density", "program": "our DFT code", "known_error": "In our tests on over 100 crystals, our DFT code's and VASP's mean charges of an element differed by 0.01 e in the median, and by about 0.3 e at most, in perchlorates, where our DFT code's match a calculation with all the electrons."}, "notes": ["A Bader charge is not an oxidation state: in a salt it's usually smaller, and in an alloy it also counts how the atoms share the space.", "Our own script averages the atoms' charges, and gives any maximum of the density on a bond between two like atoms of a non-metal or metalloid to those atoms.", "Electrons between the atoms, as in an electride, count as an atom's unless the density has a maximum there.", "The values leave out spin–orbit coupling."], "structure": {"cell": {"a": 7.557, "c": 3.755}, "sites": [["Zr", "3f", 0.3935, 0, 0], ["Zr", "3g", 0.7689, 0, 0.5], ["B", "1a", 0, 0, 0], ["Sb", "2d", "1/3", "2/3", 0.5]], "relaxed_in": "r²SCAN", "starting_structure": "a guess, made by putting other elements into another crystal's structure, and relaxing or resizing it with learned potentials"}, "values": {"mean_charges_e": {"Zr": 0.95, "B": -2.04, "Sb": -1.84}, "mean_basin_volumes_Å3": {"Zr": 17.8, "B": 17.8, "Sb": 30.4}}, "ground_state": {"method": "r²SCAN", "program": "our DFT code", "energy_above_hull_meV_per_atom": 0, "magnetic_order": "none"}, "run_times": {"this_property": ["Our DFT code, r²SCAN single point with Bader charges (9 atoms, 637 k-points): 30 s on 4 vCPUs (AMD EPYC)."]}}